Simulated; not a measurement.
{"formula": "CaNb4O11", "space_group": "P6_322", "property": "second-order optical susceptibility", "method": {"name": "the symmetry of the structure as r²SCAN relaxed it, within 0.03 Å", "program": "dft", "known_error": "It is exact for that structure, but the relaxation can lose a weak distortion, and can't find one that the starting structure's symmetry forbids."}, "notes": ["It is zero at low frequency, since the point group allows only d₁₄ = −d₂₅, which Kleinman's symmetry forbids there. At higher frequencies d₁₄ needn't be zero.", "The remaining notes are on the crystal's structure and ground state.", "In a wide-gap oxide of Ti, V, Nb, Ta, Mo or W, the gap in r²SCAN is typically 0 to 15% below the measured edge of absorption, by our tests."], "caution": "The crystal's structure or ground state is in some doubt; see the notes after the results.", "structure": {"cell": {"a": 6.235, "c": 12.281}, "sites": [["Ca", "2c", "1/3", "2/3", 0.25], ["Nb", "2d", "1/3", "2/3", 0.75], ["Nb", "6g", 0.6426, 0, 0], ["O", "4f", "1/3", "2/3", 0.0345], ["O", "6g", 0.2436, 0, 0], ["O", "12i", 0.0546, 0.4368, 0.6553]], "relaxed_in": "r²SCAN", "starting_structure": "a guess, made by putting other elements into another crystal's structure, and relaxing or resizing it with learned potentials"}, "values": {"powder_d_pm_per_V": 0.0, "largest_d_with_pump_and_harmonic_polarised_alike_pm_per_V": 0.0}, "ground_state": {"method": "r²SCAN", "program": "dft", "energy_above_hull_meV_per_atom": 2, "magnetic_order": "none"}, "notes_on_the_results": {"notes": ["The remaining notes are on the crystal's structure and ground state.", "In a separate calculation of its elastic constants at 0 K, a strain lowered the structure's energy, so it came out mechanically unstable. These values are for it undistorted."]}}